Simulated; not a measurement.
{"material": "Ti2AlC", "structure_type": "211 MAX phase", "space_group": "P6_3/mmc (194)", "method": "Plane-wave PAW DFT, on a perfect, fully ordered crystal. r²SCAN, PBEsol and RPBE each relaxed it at 0 K within its space group, and searched its primitive cell for a lower electronic or magnetic state. Each keeps its own lattice. The main method is r²SCAN, whose lattice and moments any further method takes, with no such search. Spin–orbit coupling is left out unless it's named. The values are thermal means at 295 K over the interpolated bands' Fermi surface, of both spins. ρλ is the resistivity times the mean free path if every state has the same path, and at equal specularity and reflection a lower one usually means that walls and grain boundaries cost less. Its mean is that of the mean conductivity. The ballistic conductance is per area of the named plane. Sheets are counted in the double-zone scheme where the space group sticks bands together. A separate HSE06 run did search for a lower state, and the doubts give its result. These values have no lab check of their own.", "conventional_cell_by_method": {"r²SCAN": {"a_A": 3.0549, "c_A": 13.7153}, "PBEsol": {"a_A": 3.0374, "c_A": 13.6355}, "RPBE": {"a_A": 3.0856, "c_A": 13.8438}}, "primitive_cell_in_r²SCAN": {"vectors_A": [[3.0549, 0.0, 0.0], [-1.5274, 2.6456, 0.0], [0.0, 0.0, 13.7153]], "fractional_sites": [["Ti", 0.3333, 0.6667, 0.0835], ["Ti", 0.6667, 0.3333, 0.5835], ["Ti", 0.6667, 0.3333, 0.9165], ["Ti", 0.3333, 0.6667, 0.4165], ["Al", 0.3333, 0.6667, 0.75], ["Al", 0.6667, 0.3333, 0.25], ["C", 0.0, 0.0, 0.0], ["C", 0.0, 0.0, 0.5]]}, "by_method": {"r²SCAN": {"rho_lambda_1e-16_ohm_m2": {"along a": 12.4, "along c": 51.4, "mean": 16.6}, "ballistic_conductance_1e15_S_m2": {"(0001)": 0.182, "(10-10)": 0.542, "(11-20)": 0.52, "(10-11)": 0.538, "mean over all planes": 0.453}, "area_of_both_spins_per_A2": 18.5, "mean_speed_1e5_m_s": 5.31, "states_per_eV_and_atom": 0.305}, "PBEsol": {"rho_lambda_1e-16_ohm_m2": {"along a": 12.4, "along c": 54.9, "mean": 16.8}, "ballistic_conductance_1e15_S_m2": {"(0001)": 0.181, "(10-10)": 0.541, "(11-20)": 0.514, "(10-11)": 0.536, "mean over all planes": 0.447}, "area_of_both_spins_per_A2": 18.2, "mean_speed_1e5_m_s": 4.99, "states_per_eV_and_atom": 0.316}, "RPBE": {"rho_lambda_1e-16_ohm_m2": {"along a": 12.8, "along c": 56.3, "mean": 17.2}, "ballistic_conductance_1e15_S_m2": {"(0001)": 0.172, "(10-10)": 0.524, "(11-20)": 0.5, "(10-11)": 0.52, "mean over all planes": 0.435}, "area_of_both_spins_per_A2": 17.7, "mean_speed_1e5_m_s": 4.86, "states_per_eV_and_atom": 0.33}, "r²SCAN with spin–orbit coupling": {"rho_lambda_1e-16_ohm_m2": {"along a": 12.4, "along c": 51.6, "mean": 16.6}, "ballistic_conductance_1e15_S_m2": {"(0001)": 0.182, "(10-10)": 0.542, "(11-20)": 0.521, "(10-11)": 0.538, "mean over all planes": 0.453}, "area_of_both_spins_per_A2": 18.5, "mean_speed_1e5_m_s": 5.31, "states_per_eV_and_atom": 0.305}, "LAK": {"rho_lambda_1e-16_ohm_m2": {"along a": 12.3, "along c": 49.1, "mean": 16.4}, "ballistic_conductance_1e15_S_m2": {"(0001)": 0.187, "(10-10)": 0.546, "(11-20)": 0.526, "(10-11)": 0.542, "mean over all planes": 0.458}, "area_of_both_spins_per_A2": 18.7, "mean_speed_1e5_m_s": 5.55, "states_per_eV_and_atom": 0.296}, "TASK": {"rho_lambda_1e-16_ohm_m2": {"along a": 12.3, "along c": 48.5, "mean": 16.4}, "ballistic_conductance_1e15_S_m2": {"(0001)": 0.187, "(10-10)": 0.544, "(11-20)": 0.523, "(10-11)": 0.54, "mean over all planes": 0.457}, "area_of_both_spins_per_A2": 18.6, "mean_speed_1e5_m_s": 5.65, "states_per_eV_and_atom": 0.29}, "HSE06": {"rho_lambda_1e-16_ohm_m2": {"along a": 12.5, "along c": 54.4, "mean": 16.8}, "ballistic_conductance_1e15_S_m2": {"(0001)": 0.17, "(10-10)": 0.537, "(11-20)": 0.515, "(10-11)": 0.533, "mean over all planes": 0.447}, "area_of_both_spins_per_A2": 18.2, "mean_speed_1e5_m_s": 6.55, "states_per_eV_and_atom": 0.242}}, "mean_rho_lambda": {"range_across_methods_as_percent_of_their_mean": 5.3, "over_copper's_in_the_same_functional": {"r²SCAN": 2.52, "PBEsol": 2.57, "RPBE": 2.49, "r²SCAN with spin–orbit coupling": 2.51, "LAK": 2.48, "TASK": 2.5, "HSE06": 2.55}}, "sheets_in_r²SCAN_at_0_K_with_at_least_1_percent_of_the_area": [{"copies": 1, "form": "open", "percent_of_the_area": 56.0, "mean_speed_1e5_m_s": 5.45}, {"copies": 1, "form": "open", "percent_of_the_area": 30.0, "mean_speed_1e5_m_s": 4.67}, {"copies": 2, "form": "closed, around electrons", "percent_of_the_area": 14.0, "mean_speed_1e5_m_s": 6.18}], "percent_of_the_projected_states_within_0.1_eV_of_the_Fermi_level_in_r²SCAN": {"Ti s": 2, "Ti p": 2, "Ti d": 82, "Al s": 2, "Al p": 10, "Al d": 1, "C p": 2}, "notes_on_the_results": {"doubts": ["In HSE06 the program warned of a possible lower state, with a gap or unpaired spins, though true metals can get that warning too. A search of the primitive cell found none."]}, "run_times": ["r²SCAN relaxation of the crystal, with a search for lower electronic states, in the DFT code (8 atoms): 46 s on 32 vCPUs (AMD EPYC).", "PBEsol relaxation of the crystal, with a search for lower electronic states, in the DFT code (8 atoms): 38 s on 32 vCPUs (AMD EPYC).", "RPBE relaxation of the crystal, with a search for lower electronic states, in the DFT code (8 atoms): 54 s on 32 vCPUs (AMD EPYC).", "r²SCAN Fermi surface, in the DFT code (8 atoms): 23 s on 16 vCPUs (AMD EPYC).", "PBEsol Fermi surface, in the DFT code (8 atoms): 10 s on 16 vCPUs (AMD EPYC).", "RPBE Fermi surface, in the DFT code (8 atoms): 11 s on 16 vCPUs (AMD EPYC).", "r²SCAN with spin–orbit coupling Fermi surface, in the DFT code (8 atoms): 31 s on 16 vCPUs (AMD EPYC).", "LAK Fermi surface, in the DFT code (8 atoms): 19 s on 16 vCPUs (AMD EPYC).", "TASK Fermi surface, in the DFT code (8 atoms): 15 s on 16 vCPUs (AMD EPYC).", "HSE06 Fermi surface, in the DFT code (8 atoms): 32 s on 16 vCPUs (AMD EPYC).", "HSE06 Fermi surface after a search for lower electronic states, in the DFT code (8 atoms): 170 s on 16 vCPUs (AMD EPYC)."]}